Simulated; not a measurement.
{"series": "Thermal ALD on δ-Ni₂Si(100) from Ni(Me-amd)2", "what_changes": "the co-reactant", "about": "These values are gathered from the members' own records, and the series may have further members that aren't given here. A pair of members is compared in the methods that have both. The methods disagree on it if two put it in opposite orders, each by more than any stated margin, and it's otherwise too close to tell if one is within that margin. Signs are counted likewise. A percentage is null where the mean size is within the margin. Agreement between methods doesn't show that they're right.", "quantities": [{"quantity": "the lowest temperature at which the film grows, limited or not, in K", "methods_and_checks": ["Our own mean-field simulations of thermal ALD on one face of the film, every 25 °C from 50 to 650 °C, with rate constants from plane-wave DFT: rev-vdW-DF2's structures and vibrations, and each functional's single points. Doses are 10 Pa of the precursor for 2 s and 100 Pa of each co-reactant for 10 s. optB88-vdW is close kin to rev-vdW-DF2, and RPBE has no dispersion, which can give a molecule a false barrier to landing. The model has only the film's own surface and buries free carbon only where a quantity says so, so it can miss the decomposition that ends a real window. It assumes that by-products never return, so that an uphill cycle can run, that a dose of Si or B limits itself, and that just one layer of a compound film can react in a cycle, and mixes freely. It also assumes that H and a co-reactant's own species don't crowd the precursor's, though in DFT's layers they do. Many windows rest on that, so a note gives rev-vdW-DF2's value with shared crowding where it differs. Each cycle has its own list of steps, whose choice can change a carbon-bearing precursor's growth hundreds of times, and decide whether there is any. A full layer can jam, since a step's products need their whole size in it, which can give a false lack of growth. Growth can be very sensitive to those sizes: making one residue 7% smaller cut one cycle's a hundredfold, and giving fragments that differ only in H their own sizes, in place of one, moved some onsets by over 200 K, in several functionals alike. Growth counts as the film's where it's near its composition, the precursor doesn't go on depositing with its residues, and no one foreign solid stays favoured, with over one atom a nm² of its foreign elements on the face, through all the doses (in unlimited growth, the precursor's) of the last cycle, or of most of the last ones where they swing. One usually is after some dose, so a real film may be impure. Growth doesn't count as self-limited where a longer dose of the precursor, or of a co-reactant with Al or Zn, was found to raise the deposit steeply, to several layers. All four functionals put every checked deposition from a halide, a carbonyl or RuO4 too far uphill, by about half of its enthalpy's mean size, so a lack of growth, or etching, may be false even where they agree. This model missed our pass mark against published processes (70% of each outcome right, and temperatures within 50 K, better than guessing their median and 75% in order). So did an earlier version, whose cases guided its changes. It ran at its own doses, on flat faces, and is fitted to no case, but wasn't built blind to any. Growth counted, self-limited or not, at any temperature that the paper tried, unless one foreign solid stayed favoured. The figures are rev-vdW-DF2's. Its new cases are too few for a pass. Of 6 processes that grew the metal, it grew it in 3, but all of those are just old cases with one more dose. In 6 that grew an oxide or a nitride, it grew no metal, but nothing else either. For 7 precursors, its temperatures of decomposition were a mean 219 K from the published ones (42% of the absolute temperature; +162 K with its sign), or 120 K (23%; +40 K) if their carbon can become graphite, against 85 K for guessing their median. Many of the published ones are only upper bounds, and one is disputed. On the old cases, which are no test of the changes, it grew the metal in 19 of the 24 that did (RPBE in 4, and rev-vdW-DF2 in 2 if every adsorbate crowds every other), and wrongly in 3 of the 11 that didn't. It was off by 78 K (16%; +58 K) in 18 lowest reported temperatures of growth, against 47 K for guessing, and by 267 K (50%; +255 K) in 8 of decomposition, or 126 K (24%; +37 K) with graphite, against 86 K. Temperatures outside 50 to 650 °C count as those ends, and without graphite 9 of the 15 precursors didn't decompose below 650 °C. Most of the processes that grew the metal burn the ligands of Ru, Rh or Ir, and none confirms the model's growth from a chloride, or of a silicide or an aluminide. The model also missed our pass mark on published processes for Co, Cu, Ni, Pt, W and four nitrides, with no silicide or aluminide among them. They were listed beforehand, but the model was then changed after runs on closely related cycles, and a few weren't calculated. In rev-vdW-DF2 it grew the metal in 13 of 15 that did (7 if every adsorbate crowds every other, and 4 in RPBE), though two of those were only a Cu precursor's own decomposition. The count stayed at 13 until more of nitrogen's steps were added, which made it 14, but that came after these results had been seen, so the gain is no test. It grew the metal in just 2 of 12 more that had been set aside as poorer tests. It grew a conducting nitride in 2 of 10 that did, and only from 450 °C. Of 28 that gave an oxide, another nitride or nothing, it wrongly grew the conductor in 11 (4 with that crowding), and nothing in 14. With O₂ or O₃ as the only co-reactant, all 12 processes of Co, Cu, Ni and W really gave oxides, but it gave the metal in 7. It was off by a mean 122 K (23% of the absolute temperature; +89 K with its sign) in 11 lowest reported temperatures of growth, most of all on the nitrides, against 79 K for guessing their median. In 11 temperatures of decomposition, many only bounds and none on Cu or Ni, it was off by 264 K (51%; +264 K), or 135 K (26%; +84 K) with graphite, against 66 K. Those figures count as 650 °C the 2 that didn't grow below that, and the 7 that didn't decompose (1 with graphite)."], "members": [{"member": "Si2Cl6 and then H2", "note": "None up to 923 K in rev-vdW-DF2, r²SCAN+rVV10, optB88-vdW and RPBE. Any metal from the precursor by itself grows at this compound face's rates, though it would soon cover the face, so such growth may be false. As the precursor lands, a ligand already lets go of much of its hold on the metal, so its binding includes that, and its first barriers aren't those of the whole molecule. Whether a search finds such a form is partly chance, and can make similar precursors' binding differ by over 2 eV. The precursor's carbon has no sink in the model's main runs, so any that stays shuts the face, and limits the growth by assumption. A lack of deposition by the precursor alone, or a window's upper end, is therefore no sign that it's stable. In the other limit, if its carbon can also become graphite with no barrier, which may be too easy, the precursor alone first goes on depositing at 50 °C in rev-vdW-DF2. Only bare C atoms and chains become graphite, so any other fragments can jam the face, and delay that by over 100 K."}, {"member": "Si2H6", "note": "None up to 923 K in r²SCAN+rVV10 and optB88-vdW. Perhaps lower in rev-vdW-DF2 and RPBE. With shared crowding, none. The cycles already deposit from 423 K in r²SCAN+rVV10 (solid Si3N4), and only the favouring of that solid keeps this from counting. How much of it would form wasn't calculated. Any metal from the precursor by itself grows at this compound face's rates, though it would soon cover the face, so such growth may be false. As the precursor lands, a ligand already lets go of much of its hold on the metal, so its binding includes that, and its first barriers aren't those of the whole molecule. Whether a search finds such a form is partly chance, and can make similar precursors' binding differ by over 2 eV. The precursor's carbon has no sink in the model's main runs, so any that stays shuts the face, and limits the growth by assumption. A lack of deposition by the precursor alone, or a window's upper end, is therefore no sign that it's stable. In the other limit, if its carbon can also become graphite with no barrier, which may be too easy, the precursor alone first goes on depositing at 50 °C in rev-vdW-DF2. Only bare C atoms and chains become graphite, so any other fragments can jam the face, and delay that by over 100 K. At 100 to 125 °C in rev-vdW-DF2; 150 °C in r²SCAN+rVV10 the cycles don't settle, but swing, and their mean is given. Such swings need the model's uniform layer, and may not be real. In rev-vdW-DF2 at 125 to 150 °C a dose converts or removes nearly all of the main solid in the one layer within reach, so with a deeper reach it might go on. Near or below the simulated amounts of Si*, DFT's layers rebuild the face or react, so their saturation is unsure, and a real face may go on reacting.", "rev-vdW-DF2": 323.0, "RPBE": 323.0}, {"member": "Si3H8", "note": "None up to 923 K in rev-vdW-DF2, r²SCAN+rVV10, optB88-vdW and RPBE. Any metal from the precursor by itself grows at this compound face's rates, though it would soon cover the face, so such growth may be false. As the precursor lands, a ligand already lets go of much of its hold on the metal, so its binding includes that, and its first barriers aren't those of the whole molecule. Whether a search finds such a form is partly chance, and can make similar precursors' binding differ by over 2 eV. The precursor's carbon has no sink in the model's main runs, so any that stays shuts the face, and limits the growth by assumption. A lack of deposition by the precursor alone, or a window's upper end, is therefore no sign that it's stable. In the other limit, if its carbon can also become graphite with no barrier, which may be too easy, the precursor alone first goes on depositing at 50 °C in rev-vdW-DF2. Only bare C atoms and chains become graphite, so any other fragments can jam the face, and delay that by over 100 K. In rev-vdW-DF2 at 125 to 150 °C a dose converts or removes nearly all of the main solid in the one layer within reach, so with a deeper reach it might go on. Near or below the simulated amounts of Si*, DFT's layers rebuild the face or react, so their saturation is unsure, and a real face may go on reacting."}, {"member": "SiCl4 and then H2", "note": "None up to 923 K in rev-vdW-DF2, r²SCAN+rVV10, optB88-vdW and RPBE. Any metal from the precursor by itself grows at this compound face's rates, though it would soon cover the face, so such growth may be false. As the precursor lands, a ligand already lets go of much of its hold on the metal, so its binding includes that, and its first barriers aren't those of the whole molecule. Whether a search finds such a form is partly chance, and can make similar precursors' binding differ by over 2 eV. The precursor's carbon has no sink in the model's main runs, so any that stays shuts the face, and limits the growth by assumption. A lack of deposition by the precursor alone, or a window's upper end, is therefore no sign that it's stable. In the other limit, if its carbon can also become graphite with no barrier, which may be too easy, the precursor alone first goes on depositing at 50 °C in rev-vdW-DF2. Only bare C atoms and chains become graphite, so any other fragments can jam the face, and delay that by over 100 K."}, {"member": "SiH2Cl2", "note": "None up to 923 K in rev-vdW-DF2 and optB88-vdW. With shared crowding, 373 K. Any metal from the precursor by itself grows at this compound face's rates, though it would soon cover the face, so such growth may be false. As the precursor lands, a ligand already lets go of much of its hold on the metal, so its binding includes that, and its first barriers aren't those of the whole molecule. Whether a search finds such a form is partly chance, and can make similar precursors' binding differ by over 2 eV. The precursor's carbon has no sink in the model's main runs, so any that stays shuts the face, and limits the growth by assumption. A lack of deposition by the precursor alone, or a window's upper end, is therefore no sign that it's stable. In the other limit, if its carbon can also become graphite with no barrier, which may be too easy, the precursor alone first goes on depositing at 50 °C in rev-vdW-DF2. Only bare C atoms and chains become graphite, so any other fragments can jam the face, and delay that by over 100 K. At 125 °C in rev-vdW-DF2 the cycles don't settle, but swing, and their mean is given. Such swings need the model's uniform layer, and may not be real. In rev-vdW-DF2 at 125 to 150 °C a dose converts or removes nearly all of the main solid in the one layer within reach, so with a deeper reach it might go on.", "r²SCAN+rVV10": 348.0, "RPBE": 348.0}, {"member": "SiH2I2", "note": "None up to 923 K in r²SCAN+rVV10 and optB88-vdW. With shared crowding, 748 K. The cycles already deposit from 623 K in optB88-vdW (solid C), and only the favouring of that solid keeps this from counting. How much of it would form wasn't calculated. Any metal from the precursor by itself grows at this compound face's rates, though it would soon cover the face, so such growth may be false. As the precursor lands, a ligand already lets go of much of its hold on the metal, so its binding includes that, and its first barriers aren't those of the whole molecule. Whether a search finds such a form is partly chance, and can make similar precursors' binding differ by over 2 eV. The precursor's carbon has no sink in the model's main runs, so any that stays shuts the face, and limits the growth by assumption. A lack of deposition by the precursor alone, or a window's upper end, is therefore no sign that it's stable. In the other limit, if its carbon can also become graphite with no barrier, which may be too easy, the precursor alone first goes on depositing at 50 °C in rev-vdW-DF2. Only bare C atoms and chains become graphite, so any other fragments can jam the face, and delay that by over 100 K. NiI2 leaves as fast as its vapour pressure in the model allows at 275 to 400 °C in r²SCAN+rVV10. That rate is an upper bound, and the pressure can be several powers of ten off, so any etching, onset or end of growth there is unsure. Whether the film grows up to 400 °C in rev-vdW-DF2 is reversed if a metal atom can join or leave the film with one halogen, as at a kink. Near or below the simulated amounts of Si*, DFT's layers rebuild the face or react, so their saturation is unsure, and a real face may go on reacting.", "rev-vdW-DF2": 348.0, "RPBE": 923.0}, {"member": "SiH3CH3", "note": "None up to 923 K in rev-vdW-DF2, r²SCAN+rVV10 and RPBE. Perhaps lower in optB88-vdW. With shared crowding, 373 K. The cycles already deposit from 373 K in rev-vdW-DF2 (solid C), 448 K in r²SCAN+rVV10 (solid C) and 323 K in RPBE (solid C), and only the favouring of that solid keeps this from counting. How much of it would form wasn't calculated. Any metal from the precursor by itself grows at this compound face's rates, though it would soon cover the face, so such growth may be false. As the precursor lands, a ligand already lets go of much of its hold on the metal, so its binding includes that, and its first barriers aren't those of the whole molecule. Whether a search finds such a form is partly chance, and can make similar precursors' binding differ by over 2 eV. The precursor's carbon has no sink in the model's main runs, so any that stays shuts the face, and limits the growth by assumption. A lack of deposition by the precursor alone, or a window's upper end, is therefore no sign that it's stable. In the other limit, if its carbon can also become graphite with no barrier, which may be too easy, the precursor alone first goes on depositing at 50 °C in rev-vdW-DF2. Only bare C atoms and chains become graphite, so any other fragments can jam the face, and delay that by over 100 K. At 125 °C in rev-vdW-DF2 the cycles don't settle, but swing, and their mean is given. Such swings need the model's uniform layer, and may not be real. In rev-vdW-DF2 at 125 to 150 °C a dose converts or removes nearly all of the main solid in the one layer within reach, so with a deeper reach it might go on. Near or below the simulated amounts of Si*, DFT's layers rebuild the face or react, so their saturation is unsure, and a real face may go on reacting.", "optB88-vdW": 323.0}, {"member": "SiH3Cl", "note": "None up to 923 K in rev-vdW-DF2, r²SCAN+rVV10 and optB88-vdW. With shared crowding, 373 K. The cycles already deposit from 448 K in rev-vdW-DF2 (solid Si3N4) and 523 K in r²SCAN+rVV10 (solid C), and only the favouring of that solid keeps this from counting. How much of it would form wasn't calculated. Any metal from the precursor by itself grows at this compound face's rates, though it would soon cover the face, so such growth may be false. As the precursor lands, a ligand already lets go of much of its hold on the metal, so its binding includes that, and its first barriers aren't those of the whole molecule. Whether a search finds such a form is partly chance, and can make similar precursors' binding differ by over 2 eV. The precursor's carbon has no sink in the model's main runs, so any that stays shuts the face, and limits the growth by assumption. A lack of deposition by the precursor alone, or a window's upper end, is therefore no sign that it's stable. In the other limit, if its carbon can also become graphite with no barrier, which may be too easy, the precursor alone first goes on depositing at 50 °C in rev-vdW-DF2. Only bare C atoms and chains become graphite, so any other fragments can jam the face, and delay that by over 100 K. Near or below the simulated amounts of Si* and SiCl*, DFT's layers rebuild the face or react, so their saturation is unsure, and a real face may go on reacting.", "RPBE": 498.0}, {"member": "SiH3N(CH3)2", "note": "None up to 923 K in rev-vdW-DF2, r²SCAN+rVV10 and optB88-vdW. With shared crowding, 323 K. Any metal from the precursor by itself grows at this compound face's rates, though it would soon cover the face, so such growth may be false. As the precursor lands, a ligand already lets go of much of its hold on the metal, so its binding includes that, and its first barriers aren't those of the whole molecule. Whether a search finds such a form is partly chance, and can make similar precursors' binding differ by over 2 eV. The precursor's carbon has no sink in the model's main runs, so any that stays shuts the face, and limits the growth by assumption. A lack of deposition by the precursor alone, or a window's upper end, is therefore no sign that it's stable. In the other limit, if its carbon can also become graphite with no barrier, which may be too easy, the precursor alone first goes on depositing at 50 °C in rev-vdW-DF2. Only bare C atoms and chains become graphite, so any other fragments can jam the face, and delay that by over 100 K. In rev-vdW-DF2 at 125 to 150 °C a dose converts or removes nearly all of the main solid in the one layer within reach, so with a deeper reach it might go on. Near or below the simulated amounts of Si*, DFT's layers rebuild the face or react, so their saturation is unsure, and a real face may go on reacting.", "RPBE": 573.0}, {"member": "SiH4", "note": "None up to 923 K in rev-vdW-DF2, r²SCAN+rVV10, optB88-vdW and RPBE. Any metal from the precursor by itself grows at this compound face's rates, though it would soon cover the face, so such growth may be false. As the precursor lands, a ligand already lets go of much of its hold on the metal, so its binding includes that, and its first barriers aren't those of the whole molecule. Whether a search finds such a form is partly chance, and can make similar precursors' binding differ by over 2 eV. The precursor's carbon has no sink in the model's main runs, so any that stays shuts the face, and limits the growth by assumption. A lack of deposition by the precursor alone, or a window's upper end, is therefore no sign that it's stable. In the other limit, if its carbon can also become graphite with no barrier, which may be too easy, the precursor alone first goes on depositing at 50 °C in rev-vdW-DF2. Only bare C atoms and chains become graphite, so any other fragments can jam the face, and delay that by over 100 K. In rev-vdW-DF2 the equations couldn't be integrated at some temperatures up to 400 °C, which count as giving no growth. In rev-vdW-DF2 at 125 to 150 °C a dose converts or removes nearly all of the main solid in the one layer within reach, so with a deeper reach it might go on. Near or below the simulated amounts of Si*, DFT's layers rebuild the face or react, so their saturation is unsure, and a real face may go on reacting."}, {"member": "SiH4 and then H2", "note": "None up to 923 K in rev-vdW-DF2, r²SCAN+rVV10, optB88-vdW and RPBE. Any metal from the precursor by itself grows at this compound face's rates, though it would soon cover the face, so such growth may be false. As the precursor lands, a ligand already lets go of much of its hold on the metal, so its binding includes that, and its first barriers aren't those of the whole molecule. Whether a search finds such a form is partly chance, and can make similar precursors' binding differ by over 2 eV. The precursor's carbon has no sink in the model's main runs, so any that stays shuts the face, and limits the growth by assumption. A lack of deposition by the precursor alone, or a window's upper end, is therefore no sign that it's stable. In the other limit, if its carbon can also become graphite with no barrier, which may be too easy, the precursor alone first goes on depositing at 50 °C in rev-vdW-DF2. Only bare C atoms and chains become graphite, so any other fragments can jam the face, and delay that by over 100 K. In rev-vdW-DF2 the equations couldn't be integrated at some temperatures up to 400 °C, which count as giving no growth. In rev-vdW-DF2 at 125 to 150 °C a dose converts or removes nearly all of the main solid in the one layer within reach, so with a deeper reach it might go on. Near or below the simulated amounts of Si*, DFT's layers rebuild the face or react, so their saturation is unsure, and a real face may go on reacting."}, {"member": "SiHCl3 and then H2", "note": "None up to 923 K in rev-vdW-DF2, r²SCAN+rVV10 and optB88-vdW. The cycles already deposit from 898 K in rev-vdW-DF2 (solid C), 848 K in r²SCAN+rVV10 (solid C) and 898 K in optB88-vdW (solid C), and only the favouring of that solid keeps this from counting. How much of it would form wasn't calculated. Any metal from the precursor by itself grows at this compound face's rates, though it would soon cover the face, so such growth may be false. As the precursor lands, a ligand already lets go of much of its hold on the metal, so its binding includes that, and its first barriers aren't those of the whole molecule. Whether a search finds such a form is partly chance, and can make similar precursors' binding differ by over 2 eV. The precursor's carbon has no sink in the model's main runs, so any that stays shuts the face, and limits the growth by assumption. A lack of deposition by the precursor alone, or a window's upper end, is therefore no sign that it's stable. In the other limit, if its carbon can also become graphite with no barrier, which may be too easy, the precursor alone first goes on depositing at 50 °C in rev-vdW-DF2. Only bare C atoms and chains become graphite, so any other fragments can jam the face, and delay that by over 100 K. NiCl2 leaves as fast as its vapour pressure in the model allows at 350 to 600 °C in r²SCAN+rVV10. That rate is an upper bound, and the pressure can be several powers of ten off, so any etching, onset or end of growth there is unsure.", "RPBE": 898.0}], "agreement": {"margin": 25.0, "all methods but RPBE": {"on_each_member's_sign": {"agree": 0, "disagree": 0}, "on_each_pair's_order": {"agree": 0, "disagree": 0}}, "all methods": {"on_each_member's_sign": {"agree": 3, "disagree": 0}, "on_each_pair's_order": {"agree": 0, "disagree": 0, "too_close_to_tell": 1}}, "RPBE against rev-vdW-DF2": {"on_each_member's_sign": {"agree": 2, "disagree": 0}, "on_each_pair's_order": {"agree": 0, "disagree": 0, "too_close_to_tell": 1}, "mean_difference": 288.0, "mean_absolute_difference_as_percent_of_the_mean_size": 85.7, "mean_absolute_difference_in_changes_between_members_as_percent_of_their_mean_size": null}}}, {"quantity": "the width of the film's window of self-limited growth up to 400 °C, in K (25 for each temperature in it)", "methods_and_checks": ["Our own mean-field simulations of thermal ALD on one face of the film, every 25 °C from 50 to 650 °C, with rate constants from plane-wave DFT: rev-vdW-DF2's structures and vibrations, and each functional's single points. Doses are 10 Pa of the precursor for 2 s and 100 Pa of each co-reactant for 10 s. optB88-vdW is close kin to rev-vdW-DF2, and RPBE has no dispersion, which can give a molecule a false barrier to landing. The model has only the film's own surface and buries free carbon only where a quantity says so, so it can miss the decomposition that ends a real window. It assumes that by-products never return, so that an uphill cycle can run, that a dose of Si or B limits itself, and that just one layer of a compound film can react in a cycle, and mixes freely. It also assumes that H and a co-reactant's own species don't crowd the precursor's, though in DFT's layers they do. Many windows rest on that, so a note gives rev-vdW-DF2's value with shared crowding where it differs. Each cycle has its own list of steps, whose choice can change a carbon-bearing precursor's growth hundreds of times, and decide whether there is any. A full layer can jam, since a step's products need their whole size in it, which can give a false lack of growth. Growth can be very sensitive to those sizes: making one residue 7% smaller cut one cycle's a hundredfold, and giving fragments that differ only in H their own sizes, in place of one, moved some onsets by over 200 K, in several functionals alike. Growth counts as the film's where it's near its composition, the precursor doesn't go on depositing with its residues, and no one foreign solid stays favoured, with over one atom a nm² of its foreign elements on the face, through all the doses (in unlimited growth, the precursor's) of the last cycle, or of most of the last ones where they swing. One usually is after some dose, so a real film may be impure. Growth doesn't count as self-limited where a longer dose of the precursor, or of a co-reactant with Al or Zn, was found to raise the deposit steeply, to several layers. All four functionals put every checked deposition from a halide, a carbonyl or RuO4 too far uphill, by about half of its enthalpy's mean size, so a lack of growth, or etching, may be false even where they agree. This model missed our pass mark against published processes (70% of each outcome right, and temperatures within 50 K, better than guessing their median and 75% in order). So did an earlier version, whose cases guided its changes. It ran at its own doses, on flat faces, and is fitted to no case, but wasn't built blind to any. Growth counted, self-limited or not, at any temperature that the paper tried, unless one foreign solid stayed favoured. The figures are rev-vdW-DF2's. Its new cases are too few for a pass. Of 6 processes that grew the metal, it grew it in 3, but all of those are just old cases with one more dose. In 6 that grew an oxide or a nitride, it grew no metal, but nothing else either. For 7 precursors, its temperatures of decomposition were a mean 219 K from the published ones (42% of the absolute temperature; +162 K with its sign), or 120 K (23%; +40 K) if their carbon can become graphite, against 85 K for guessing their median. Many of the published ones are only upper bounds, and one is disputed. On the old cases, which are no test of the changes, it grew the metal in 19 of the 24 that did (RPBE in 4, and rev-vdW-DF2 in 2 if every adsorbate crowds every other), and wrongly in 3 of the 11 that didn't. It was off by 78 K (16%; +58 K) in 18 lowest reported temperatures of growth, against 47 K for guessing, and by 267 K (50%; +255 K) in 8 of decomposition, or 126 K (24%; +37 K) with graphite, against 86 K. Temperatures outside 50 to 650 °C count as those ends, and without graphite 9 of the 15 precursors didn't decompose below 650 °C. Most of the processes that grew the metal burn the ligands of Ru, Rh or Ir, and none confirms the model's growth from a chloride, or of a silicide or an aluminide. The model also missed our pass mark on published processes for Co, Cu, Ni, Pt, W and four nitrides, with no silicide or aluminide among them. They were listed beforehand, but the model was then changed after runs on closely related cycles, and a few weren't calculated. In rev-vdW-DF2 it grew the metal in 13 of 15 that did (7 if every adsorbate crowds every other, and 4 in RPBE), though two of those were only a Cu precursor's own decomposition. The count stayed at 13 until more of nitrogen's steps were added, which made it 14, but that came after these results had been seen, so the gain is no test. It grew the metal in just 2 of 12 more that had been set aside as poorer tests. It grew a conducting nitride in 2 of 10 that did, and only from 450 °C. Of 28 that gave an oxide, another nitride or nothing, it wrongly grew the conductor in 11 (4 with that crowding), and nothing in 14. With O₂ or O₃ as the only co-reactant, all 12 processes of Co, Cu, Ni and W really gave oxides, but it gave the metal in 7. It was off by a mean 122 K (23% of the absolute temperature; +89 K with its sign) in 11 lowest reported temperatures of growth, most of all on the nitrides, against 79 K for guessing their median. In 11 temperatures of decomposition, many only bounds and none on Cu or Ni, it was off by 264 K (51%; +264 K), or 135 K (26%; +84 K) with graphite, against 66 K. Those figures count as 650 °C the 2 that didn't grow below that, and the 7 that didn't decompose (1 with graphite)."], "members": [{"member": "Si2Cl6 and then H2", "note": "Any metal from the precursor by itself grows at this compound face's rates, though it would soon cover the face, so such growth may be false. As the precursor lands, a ligand already lets go of much of its hold on the metal, so its binding includes that, and its first barriers aren't those of the whole molecule. Whether a search finds such a form is partly chance, and can make similar precursors' binding differ by over 2 eV. The precursor's carbon has no sink in the model's main runs, so any that stays shuts the face, and limits the growth by assumption. A lack of deposition by the precursor alone, or a window's upper end, is therefore no sign that it's stable. In the other limit, if its carbon can also become graphite with no barrier, which may be too easy, the precursor alone first goes on depositing at 50 °C in rev-vdW-DF2. Only bare C atoms and chains become graphite, so any other fragments can jam the face, and delay that by over 100 K.", "rev-vdW-DF2": 0.0, "r²SCAN+rVV10": 0.0, "optB88-vdW": 0.0, "RPBE": 0.0}, {"member": "Si2H6", "note": "Any metal from the precursor by itself grows at this compound face's rates, though it would soon cover the face, so such growth may be false. As the precursor lands, a ligand already lets go of much of its hold on the metal, so its binding includes that, and its first barriers aren't those of the whole molecule. Whether a search finds such a form is partly chance, and can make similar precursors' binding differ by over 2 eV. The precursor's carbon has no sink in the model's main runs, so any that stays shuts the face, and limits the growth by assumption. A lack of deposition by the precursor alone, or a window's upper end, is therefore no sign that it's stable. In the other limit, if its carbon can also become graphite with no barrier, which may be too easy, the precursor alone first goes on depositing at 50 °C in rev-vdW-DF2. Only bare C atoms and chains become graphite, so any other fragments can jam the face, and delay that by over 100 K. At 100 to 125 °C in rev-vdW-DF2; 150 °C in r²SCAN+rVV10 the cycles don't settle, but swing, and their mean is given. Such swings need the model's uniform layer, and may not be real. In rev-vdW-DF2 at 125 to 150 °C a dose converts or removes nearly all of the main solid in the one layer within reach, so with a deeper reach it might go on. Near or below the simulated amounts of Si*, DFT's layers rebuild the face or react, so their saturation is unsure, and a real face may go on reacting.", "rev-vdW-DF2": 0.0, "r²SCAN+rVV10": 0.0, "optB88-vdW": 0.0, "RPBE": 0.0}, {"member": "Si3H8", "note": "Any metal from the precursor by itself grows at this compound face's rates, though it would soon cover the face, so such growth may be false. As the precursor lands, a ligand already lets go of much of its hold on the metal, so its binding includes that, and its first barriers aren't those of the whole molecule. Whether a search finds such a form is partly chance, and can make similar precursors' binding differ by over 2 eV. The precursor's carbon has no sink in the model's main runs, so any that stays shuts the face, and limits the growth by assumption. A lack of deposition by the precursor alone, or a window's upper end, is therefore no sign that it's stable. In the other limit, if its carbon can also become graphite with no barrier, which may be too easy, the precursor alone first goes on depositing at 50 °C in rev-vdW-DF2. Only bare C atoms and chains become graphite, so any other fragments can jam the face, and delay that by over 100 K. In rev-vdW-DF2 at 125 to 150 °C a dose converts or removes nearly all of the main solid in the one layer within reach, so with a deeper reach it might go on. Near or below the simulated amounts of Si*, DFT's layers rebuild the face or react, so their saturation is unsure, and a real face may go on reacting.", "rev-vdW-DF2": 0.0, "r²SCAN+rVV10": 0.0, "optB88-vdW": 0.0, "RPBE": 0.0}, {"member": "SiCl4 and then H2", "note": "Any metal from the precursor by itself grows at this compound face's rates, though it would soon cover the face, so such growth may be false. As the precursor lands, a ligand already lets go of much of its hold on the metal, so its binding includes that, and its first barriers aren't those of the whole molecule. Whether a search finds such a form is partly chance, and can make similar precursors' binding differ by over 2 eV. The precursor's carbon has no sink in the model's main runs, so any that stays shuts the face, and limits the growth by assumption. A lack of deposition by the precursor alone, or a window's upper end, is therefore no sign that it's stable. In the other limit, if its carbon can also become graphite with no barrier, which may be too easy, the precursor alone first goes on depositing at 50 °C in rev-vdW-DF2. Only bare C atoms and chains become graphite, so any other fragments can jam the face, and delay that by over 100 K.", "rev-vdW-DF2": 0.0, "r²SCAN+rVV10": 0.0, "optB88-vdW": 0.0, "RPBE": 0.0}, {"member": "SiH2Cl2", "note": "Any metal from the precursor by itself grows at this compound face's rates, though it would soon cover the face, so such growth may be false. As the precursor lands, a ligand already lets go of much of its hold on the metal, so its binding includes that, and its first barriers aren't those of the whole molecule. Whether a search finds such a form is partly chance, and can make similar precursors' binding differ by over 2 eV. The precursor's carbon has no sink in the model's main runs, so any that stays shuts the face, and limits the growth by assumption. A lack of deposition by the precursor alone, or a window's upper end, is therefore no sign that it's stable. In the other limit, if its carbon can also become graphite with no barrier, which may be too easy, the precursor alone first goes on depositing at 50 °C in rev-vdW-DF2. Only bare C atoms and chains become graphite, so any other fragments can jam the face, and delay that by over 100 K. At 125 °C in rev-vdW-DF2 the cycles don't settle, but swing, and their mean is given. Such swings need the model's uniform layer, and may not be real. In rev-vdW-DF2 at 125 to 150 °C a dose converts or removes nearly all of the main solid in the one layer within reach, so with a deeper reach it might go on.", "rev-vdW-DF2": 0.0, "r²SCAN+rVV10": 0.0, "optB88-vdW": 0.0, "RPBE": 0.0}, {"member": "SiH2I2", "note": "Any metal from the precursor by itself grows at this compound face's rates, though it would soon cover the face, so such growth may be false. As the precursor lands, a ligand already lets go of much of its hold on the metal, so its binding includes that, and its first barriers aren't those of the whole molecule. Whether a search finds such a form is partly chance, and can make similar precursors' binding differ by over 2 eV. The precursor's carbon has no sink in the model's main runs, so any that stays shuts the face, and limits the growth by assumption. A lack of deposition by the precursor alone, or a window's upper end, is therefore no sign that it's stable. In the other limit, if its carbon can also become graphite with no barrier, which may be too easy, the precursor alone first goes on depositing at 50 °C in rev-vdW-DF2. Only bare C atoms and chains become graphite, so any other fragments can jam the face, and delay that by over 100 K. NiI2 leaves as fast as its vapour pressure in the model allows at 275 to 400 °C in r²SCAN+rVV10. That rate is an upper bound, and the pressure can be several powers of ten off, so any etching, onset or end of growth there is unsure. Whether the film grows up to 400 °C in rev-vdW-DF2 is reversed if a metal atom can join or leave the film with one halogen, as at a kink. Near or below the simulated amounts of Si*, DFT's layers rebuild the face or react, so their saturation is unsure, and a real face may go on reacting.", "rev-vdW-DF2": 0.0, "r²SCAN+rVV10": 0.0, "optB88-vdW": 0.0, "RPBE": 0.0}, {"member": "SiH3CH3", "note": "Any metal from the precursor by itself grows at this compound face's rates, though it would soon cover the face, so such growth may be false. As the precursor lands, a ligand already lets go of much of its hold on the metal, so its binding includes that, and its first barriers aren't those of the whole molecule. Whether a search finds such a form is partly chance, and can make similar precursors' binding differ by over 2 eV. The precursor's carbon has no sink in the model's main runs, so any that stays shuts the face, and limits the growth by assumption. A lack of deposition by the precursor alone, or a window's upper end, is therefore no sign that it's stable. In the other limit, if its carbon can also become graphite with no barrier, which may be too easy, the precursor alone first goes on depositing at 50 °C in rev-vdW-DF2. Only bare C atoms and chains become graphite, so any other fragments can jam the face, and delay that by over 100 K. At 125 °C in rev-vdW-DF2 the cycles don't settle, but swing, and their mean is given. Such swings need the model's uniform layer, and may not be real. In rev-vdW-DF2 at 125 to 150 °C a dose converts or removes nearly all of the main solid in the one layer within reach, so with a deeper reach it might go on. Near or below the simulated amounts of Si*, DFT's layers rebuild the face or react, so their saturation is unsure, and a real face may go on reacting.", "rev-vdW-DF2": 0.0, "r²SCAN+rVV10": 0.0, "optB88-vdW": 0.0, "RPBE": 0.0}, {"member": "SiH3Cl", "note": "Any metal from the precursor by itself grows at this compound face's rates, though it would soon cover the face, so such growth may be false. As the precursor lands, a ligand already lets go of much of its hold on the metal, so its binding includes that, and its first barriers aren't those of the whole molecule. Whether a search finds such a form is partly chance, and can make similar precursors' binding differ by over 2 eV. The precursor's carbon has no sink in the model's main runs, so any that stays shuts the face, and limits the growth by assumption. A lack of deposition by the precursor alone, or a window's upper end, is therefore no sign that it's stable. In the other limit, if its carbon can also become graphite with no barrier, which may be too easy, the precursor alone first goes on depositing at 50 °C in rev-vdW-DF2. Only bare C atoms and chains become graphite, so any other fragments can jam the face, and delay that by over 100 K. Near or below the simulated amounts of Si* and SiCl*, DFT's layers rebuild the face or react, so their saturation is unsure, and a real face may go on reacting.", "rev-vdW-DF2": 0.0, "r²SCAN+rVV10": 0.0, "optB88-vdW": 0.0, "RPBE": 0.0}, {"member": "SiH3N(CH3)2", "note": "Any metal from the precursor by itself grows at this compound face's rates, though it would soon cover the face, so such growth may be false. As the precursor lands, a ligand already lets go of much of its hold on the metal, so its binding includes that, and its first barriers aren't those of the whole molecule. Whether a search finds such a form is partly chance, and can make similar precursors' binding differ by over 2 eV. The precursor's carbon has no sink in the model's main runs, so any that stays shuts the face, and limits the growth by assumption. A lack of deposition by the precursor alone, or a window's upper end, is therefore no sign that it's stable. In the other limit, if its carbon can also become graphite with no barrier, which may be too easy, the precursor alone first goes on depositing at 50 °C in rev-vdW-DF2. Only bare C atoms and chains become graphite, so any other fragments can jam the face, and delay that by over 100 K. In rev-vdW-DF2 at 125 to 150 °C a dose converts or removes nearly all of the main solid in the one layer within reach, so with a deeper reach it might go on. Near or below the simulated amounts of Si*, DFT's layers rebuild the face or react, so their saturation is unsure, and a real face may go on reacting.", "rev-vdW-DF2": 0.0, "r²SCAN+rVV10": 0.0, "optB88-vdW": 0.0, "RPBE": 0.0}, {"member": "SiH4", "note": "Any metal from the precursor by itself grows at this compound face's rates, though it would soon cover the face, so such growth may be false. As the precursor lands, a ligand already lets go of much of its hold on the metal, so its binding includes that, and its first barriers aren't those of the whole molecule. Whether a search finds such a form is partly chance, and can make similar precursors' binding differ by over 2 eV. The precursor's carbon has no sink in the model's main runs, so any that stays shuts the face, and limits the growth by assumption. A lack of deposition by the precursor alone, or a window's upper end, is therefore no sign that it's stable. In the other limit, if its carbon can also become graphite with no barrier, which may be too easy, the precursor alone first goes on depositing at 50 °C in rev-vdW-DF2. Only bare C atoms and chains become graphite, so any other fragments can jam the face, and delay that by over 100 K. In rev-vdW-DF2 the equations couldn't be integrated at some temperatures up to 400 °C, which count as giving no growth. In rev-vdW-DF2 at 125 to 150 °C a dose converts or removes nearly all of the main solid in the one layer within reach, so with a deeper reach it might go on. Near or below the simulated amounts of Si*, DFT's layers rebuild the face or react, so their saturation is unsure, and a real face may go on reacting.", "rev-vdW-DF2": 0.0, "r²SCAN+rVV10": 0.0, "optB88-vdW": 0.0, "RPBE": 0.0}, {"member": "SiH4 and then H2", "note": "Any metal from the precursor by itself grows at this compound face's rates, though it would soon cover the face, so such growth may be false. As the precursor lands, a ligand already lets go of much of its hold on the metal, so its binding includes that, and its first barriers aren't those of the whole molecule. Whether a search finds such a form is partly chance, and can make similar precursors' binding differ by over 2 eV. The precursor's carbon has no sink in the model's main runs, so any that stays shuts the face, and limits the growth by assumption. A lack of deposition by the precursor alone, or a window's upper end, is therefore no sign that it's stable. In the other limit, if its carbon can also become graphite with no barrier, which may be too easy, the precursor alone first goes on depositing at 50 °C in rev-vdW-DF2. Only bare C atoms and chains become graphite, so any other fragments can jam the face, and delay that by over 100 K. In rev-vdW-DF2 the equations couldn't be integrated at some temperatures up to 400 °C, which count as giving no growth. In rev-vdW-DF2 at 125 to 150 °C a dose converts or removes nearly all of the main solid in the one layer within reach, so with a deeper reach it might go on. Near or below the simulated amounts of Si*, DFT's layers rebuild the face or react, so their saturation is unsure, and a real face may go on reacting.", "rev-vdW-DF2": 0.0, "r²SCAN+rVV10": 0.0, "optB88-vdW": 0.0, "RPBE": 0.0}, {"member": "SiHCl3 and then H2", "note": "Any metal from the precursor by itself grows at this compound face's rates, though it would soon cover the face, so such growth may be false. As the precursor lands, a ligand already lets go of much of its hold on the metal, so its binding includes that, and its first barriers aren't those of the whole molecule. Whether a search finds such a form is partly chance, and can make similar precursors' binding differ by over 2 eV. The precursor's carbon has no sink in the model's main runs, so any that stays shuts the face, and limits the growth by assumption. A lack of deposition by the precursor alone, or a window's upper end, is therefore no sign that it's stable. In the other limit, if its carbon can also become graphite with no barrier, which may be too easy, the precursor alone first goes on depositing at 50 °C in rev-vdW-DF2. Only bare C atoms and chains become graphite, so any other fragments can jam the face, and delay that by over 100 K. NiCl2 leaves as fast as its vapour pressure in the model allows at 350 to 600 °C in r²SCAN+rVV10. That rate is an upper bound, and the pressure can be several powers of ten off, so any etching, onset or end of growth there is unsure.", "rev-vdW-DF2": 0.0, "r²SCAN+rVV10": 0.0, "optB88-vdW": 0.0, "RPBE": 0.0}], "agreement": {"margin": 25.0, "all methods but RPBE": {"on_each_member's_sign": {"agree": 0, "disagree": 0, "too_close_to_tell": 12}, "on_each_pair's_order": {"agree": 0, "disagree": 0, "too_close_to_tell": 66}}, "all methods": {"on_each_member's_sign": {"agree": 0, "disagree": 0, "too_close_to_tell": 12}, "on_each_pair's_order": {"agree": 0, "disagree": 0, "too_close_to_tell": 66}}, "r²SCAN+rVV10 against rev-vdW-DF2": {"on_each_member's_sign": {"agree": 0, "disagree": 0, "too_close_to_tell": 12}, "on_each_pair's_order": {"agree": 0, "disagree": 0, "too_close_to_tell": 66}, "mean_difference": 0.0, "mean_absolute_difference_as_percent_of_the_mean_size": null, "mean_absolute_difference_in_changes_between_members_as_percent_of_their_mean_size": null}, "optB88-vdW against rev-vdW-DF2": {"on_each_member's_sign": {"agree": 0, "disagree": 0, "too_close_to_tell": 12}, "on_each_pair's_order": {"agree": 0, "disagree": 0, "too_close_to_tell": 66}, "mean_difference": 0.0, "mean_absolute_difference_as_percent_of_the_mean_size": null, "mean_absolute_difference_in_changes_between_members_as_percent_of_their_mean_size": null}, "RPBE against rev-vdW-DF2": {"on_each_member's_sign": {"agree": 0, "disagree": 0, "too_close_to_tell": 12}, "on_each_pair's_order": {"agree": 0, "disagree": 0, "too_close_to_tell": 66}, "mean_difference": 0.0, "mean_absolute_difference_as_percent_of_the_mean_size": null, "mean_absolute_difference_in_changes_between_members_as_percent_of_their_mean_size": null}}}]}